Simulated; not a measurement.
{"formula": "AcBi2O4At", "space_group": "P4/mmm", "property": "Bader charges", "method": {"name": "r²SCAN, with Bader's analysis of the density", "program": "our DFT code", "known_error": "In our tests on over 100 crystals, our DFT code's and VASP's mean charges of an element differed by 0.01 e in the median, and by about 0.3 e at most, in perchlorates, where our DFT code's match a calculation with all the electrons."}, "notes": ["A Bader charge is not an oxidation state: in a salt it's usually smaller, and in an alloy it also counts how the atoms share the space.", "Our own script averages the atoms' charges, and gives any maximum of the density on a bond between two like atoms of a non-metal or metalloid to those atoms.", "The values leave out spin–orbit coupling.", "The remaining notes are on the crystal's structure and ground state.", "Nearly all the compounds of At from which the hull is built are copies of like elements' compounds, so a missing competing phase is likelier than usual.", "Spin–orbit coupling, left out unless a result names it, is strong in At. In our r²SCAN tests it raised four astatides' formation energies by 0.2 eV per At atom, lowered KAtF₄'s by as much, and narrowed the astatides' gaps by up to 0.9 eV.", "The ground state's two gaps alone don't show whether spin–orbit coupling has inverted the bands.", "With spin–orbit coupling a gap in r²SCAN is usually too narrow, unless the bands are inverted, so it needn't be nearer the real one than the gap without."], "structure": {"cell": {"a": 4.073, "c": 10.04}, "sites": [["Bi", "2g", 0, 0, 0.2597], ["Ac", "1c", 0.5, 0.5, 0], ["O", "4i", 0, 0.5, 0.1578], ["At", "1d", 0.5, 0.5, 0.5]], "relaxed_in": "r²SCAN", "starting_structure": "a guess, made by putting other elements into another crystal's structure, with its cell estimated from like compounds, by learned potentials and a fit to DFT's volumes"}, "values": {"mean_charges_e": {"Bi": 1.79, "Ac": 2.3, "O": -1.32, "At": -0.58}, "mean_basin_volumes_Å3": {"Bi": 21.6, "Ac": 20.6, "O": 14.5, "At": 44.9}}, "ground_state": {"method": "r²SCAN", "program": "our DFT code", "energy_above_hull_meV_per_atom": 0, "magnetic_order": "none"}, "notes_on_the_results": {"notes": ["The remaining notes are on the crystal's structure and ground state.", "At its size, the gap in r²SCAN is typically 20 to 40% too narrow, by our tests, and can be under half the real one."]}, "run_times": {"this_property": ["Our DFT code, r²SCAN single point with Bader charges (8 atoms, 256 k-points): 9 s on 4 vCPUs (AMD EPYC)."]}}